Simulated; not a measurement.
{"property": "nucleation of a metal on a surface: a small cluster, flat against heaped", "metal": "W", "atoms": 4, "substrate": "bare cubic TaN(100), distorted", "series": ["W clusters on bare cubic TaN(100), distorted, by the number of atoms", "Clusters of 4 atoms on bare cubic TaN(100), distorted, by the metal", "Clusters of 4 W atoms, by the substrate"], "slab": "The slab was cut from the bulk crystal, with 3 atomic layers. The lowest is held at the bulk's places. Its cell has 96 atoms. Real cubic TaN has vacancies. This perfect, thin slab distorts, which in r²SCAN+rVV10 lifts one top N in four and lowers the energy by about 0.17 eV for each top Ta. That pattern is this cell's, not a measured one, and another functional or an adsorbate can change it. ", "method": "Plane-wave PAW DFT, with a dipole correction, a 3×3 k-mesh and 0.15 eV of Gaussian smearing, from which the energies are extrapolated to none. PBEsol (cutoff 510 eV) chose the structures. r²SCAN+rVV10 (510 eV) and RPBE (510 eV) relaxed those again wherever they give a value, with no wider search. All are on r²SCAN+rVV10's lattice. In the DFT code each final energy had a search for lower electronic states with collinear spins, which doesn't try every magnetic order. There is no spin–orbit, zero-point or thermal term, and no vibrations were calculated. The free atom is in each method's lowest state, which needn't be the real atom's.", "search": "The learned potentials PET-MAD-S v1.6.0 and PET-OMat-S v1.0.0 (with D3) and a third one relaxed 470 random, grown and altered starts, and any that split or came within 4.3 Å of its periodic image was dropped. PBEsol at 450 eV on a 2×2 k-mesh shifted off Γ began to relax 22 of their low structures, and went on with 3, of which 3 had the full settings. A potential also chose some of the relaxations' steps, but every structure here ends on DFT's own forces (at most 0.06 eV/Å, or 0.08 in the other relaxed methods).", "definitions": "A cluster is heaped if an atom sits on top of others, or stands over 1.2 Å above one and clearly further from the slab, so an upright one counts. Any other is called flat, and can be tilted, puckered or even three-dimensional. Either may be a saddle. One under which a bond of the slab has parted counts apart, as reacted. Reactions, alloying and defects weren't searched for. But for their difference, the energies are of the lower of flat and heaped, and a positive binding is a gain.", "known_errors": "This method missed our own marks against measurements. In r²SCAN+rVV10, dimers' binding on metals had a median error of 47% (0.09 eV; always guessing the measured median gives 34%), too strong in 6 of 14, with the right sign in 10 of 11 changes over 0.1 eV. Lone atoms' binding, nearly all on metals, had a median error of 26% (0.53 eV; always guessing the measured median gives 15%), too strong in 21 of 26, with the right sign in 48 of 62 changes over 0.1 eV. Whether the flat cluster of six is the lower gave the observed wetting in 50 of 59 pairs, and wrongly said 'wets' in 9 and 'does not wet' in 0, while guessing that metals alone are wetted gets 50. No nitride, silica or passivated face was among these. A search of twice the effort from another seed, on 25 random pairs of this sort, ended over 0.1 eV lower for 8 of 129 structures and as much higher for 1 (by at most 1.2 eV, or 11% of that one's binding against free atoms). It found 6 forms that the first hadn't, and missed 3. With a denser mesh (and a metal one layer thicker) or a wider sheet, the binding per atom of 12 clusters of four against free atoms moved by at most 0.09 eV (2%). Heaped less flat moved by at most 0.11 eV (10% of its mean size), but for one case whose new search missed the lowest heap, by 2.0 eV.", "doubts": ["Some of these results are doubtful; see the notes after them."], "energies_eV": {"heaped less flat, for the whole cluster (positive if flat is lower)": {"PBEsol": 1.87, "r²SCAN+rVV10": 1.81, "RPBE": 1.29}, "binding per atom, against lone adatoms": {"PBEsol": 1.84, "r²SCAN+rVV10": 1.79, "RPBE": 1.69}, "binding of the last atom, against a lone adatom": {"PBEsol": 3.15, "r²SCAN+rVV10": 3.12, "RPBE": 2.97}, "energy per atom over the bulk metal": {"PBEsol": 2.23, "r²SCAN+rVV10": 2.36, "RPBE": 2.24}, "binding per atom, against free atoms": {"PBEsol": 6.92, "r²SCAN+rVV10": 5.99, "RPBE": 5.41}, "binding against two clusters, of 2 and 2 atoms": {"PBEsol": 3.09, "r²SCAN+rVV10": 3.22, "RPBE": 3.04}}, "agreement_on_the_sign": {"heaped less flat, for the whole cluster (positive if flat is lower)": "all 3 methods agree", "binding per atom, against lone adatoms": "all 3 methods agree"}, "reacted_over_the_lowest_intact_in_PBEsol_eV": -0.66, "structures_in_PBEsol": {"surface_cell_ang": [[12.41, 0.0], [0.0, 12.41]], "flat": {"shape": "planar", "raised_atoms": 0, "distances_between_neighbours_ang": [2.51, 2.52, 2.52, 2.52], "each_atom's_nearest_in_the_slab_ang": ["N 2.01", "N 2.00", "N 2.01", "N 2.00"], "heights_over_the_clean_slab's_highest_atom_but_H_ang": [1.59, 1.58, 1.59, 1.59], "largest_move_of_a_slab_atom_but_H_ang": 0.37, "bader_charge_e": 0.35, "atoms'_Hirshfeld_moments_muB": [0.0, 0.0, 0.0, 0.0], "moment_of_the_cell_muB": 0.0, "work_function_eV": 4.0, "binding_within_the_cluster_lifted_off_and_frozen_eV": 13.74, "binding_of_that_frozen_cluster_to_the_slab_eV": 13.94, "distance_to_its_periodic_image_ang": 9.9, "atoms_from_its_middle_ang": ["W 1.25 1.26 0.00", "W -1.26 1.26 -0.01", "W -1.25 -1.25 0.00", "W 1.27 -1.27 0.00"], "nearest_slab_atoms_ang": ["N -1.58 1.55 -1.97", "N 1.54 -1.57 -1.96", "N 1.59 1.52 -1.96", "N -1.53 -1.60 -1.95", "Ta 0.00 -0.01 -2.03", "Ta 0.05 3.23 -1.83", "Ta -3.24 -0.09 -1.88", "Ta 3.26 -0.08 -1.88", "Ta 0.04 -3.28 -1.89", "Ta 3.13 -3.08 -1.89", "Ta -3.17 -3.08 -1.90", "Ta 3.12 3.13 -1.92", "Ta -3.18 3.14 -1.92"]}, "heaped": {"shape": "three-dimensional", "raised_atoms": 1, "distances_between_neighbours_ang": [2.45, 2.46, 2.46, 2.47, 2.53, 2.96], "each_atom's_nearest_in_the_slab_ang": ["N 2.00", "Ta 4.05", "N 2.22, Ta 2.55", "N 2.21"], "heights_over_the_clean_slab's_highest_atom_but_H_ang": [1.58, 3.67, 1.8, 1.77], "largest_move_of_a_slab_atom_but_H_ang": 0.42, "bader_charge_e": 0.34, "atoms'_Hirshfeld_moments_muB": [0.0, 0.0, 0.0, 0.0], "moment_of_the_cell_muB": 0.0, "work_function_eV": 3.75, "binding_within_the_cluster_lifted_off_and_frozen_eV": 16.13, "binding_of_that_frozen_cluster_to_the_slab_eV": 9.67, "distance_to_its_periodic_image_ang": 10.0, "atoms_from_its_middle_ang": ["W -0.94 -0.95 -0.62", "W 0.05 0.07 1.47", "W 1.49 -0.61 -0.40", "W -0.60 1.48 -0.44"], "nearest_slab_atoms_ang": ["N -1.07 -1.09 -2.62", "N -1.00 2.11 -2.52", "N 2.21 -1.06 -2.46", "Ta 0.74 0.67 -2.48", "Ta -2.68 0.61 -2.48", "Ta 0.66 -2.66 -2.49", "Ta -2.67 -2.69 -2.54", "Ta 3.70 0.58 -2.55", "Ta 0.63 3.71 -2.55"]}, "reacted": {"shape": "planar", "distances_between_neighbours_ang": [2.48, 2.49, 2.49, 2.5, 3.13], "each_atom's_nearest_in_the_slab_ang": ["N 2.00", "N 2.01", "N 1.94", "N 2.00"], "heights_over_the_clean_slab's_highest_atom_but_H_ang": [1.58, 1.6, 1.86, 1.59], "slab_bonds_parted": {"N–Ta": 2}, "largest_move_of_a_slab_atom_but_H_ang": 1.28, "bader_charge_e": 0.46, "atoms'_Hirshfeld_moments_muB": [0.0, 0.0, 0.0, 0.0], "moment_of_the_cell_muB": 0.0, "work_function_eV": 3.96, "distance_to_its_periodic_image_ang": 9.9, "atoms_from_its_middle_ang": ["W 1.36 1.38 -0.07", "W -1.12 1.09 -0.06", "W 1.11 -1.09 0.20", "W -1.35 -1.38 -0.07"], "nearest_slab_atoms_ang": ["N 2.32 -2.32 -0.69", "N 1.75 1.36 -2.03", "N -1.37 -1.81 -2.02", "N -1.45 1.41 -2.01", "Ta 0.15 -0.17 -2.12", "Ta 0.18 3.11 -1.92", "Ta -3.14 -0.23 -1.96", "Ta 0.50 -3.08 -1.79", "Ta 3.09 -0.48 -1.81", "Ta 3.36 2.94 -2.00", "Ta -2.99 -3.35 -2.01", "Ta -3.04 2.96 -1.98"]}}, "lone_adatom": {"binding_against_the_free_atom_eV": {"PBEsol": 5.08, "r²SCAN+rVV10": 4.2, "RPBE": 3.73}, "in_PBEsol": {"each_atom's_nearest_in_the_slab_ang": ["N 1.94"], "heights_over_the_clean_slab's_highest_atom_but_H_ang": [1.44], "largest_move_of_a_slab_atom_but_H_ang": 0.29, "bader_charge_e": -0.1, "atoms'_Hirshfeld_moments_muB": [0.0], "moment_of_the_cell_muB": 0.0, "work_function_eV": 3.37}}, "free_atom's_unpaired_electrons": {"PBEsol": 6.0, "r²SCAN+rVV10": 6.0, "RPBE": 6.0}, "bulk_metal_cohesive_energy_eV": {"PBEsol": 9.14, "r²SCAN+rVV10": 8.35, "RPBE": 7.66}, "clean_slab_in_PBEsol": {"work_function_eV": 3.39}, "other_runs": "Those of the lone adatom, the clean slab and the other references are in this pair's record of two atoms, and each smaller cluster's in its own.", "notes_on_the_results": {"doubts": ["With 1, 2, 3 and 4 W a reacted structure lies lower in PBEsol, so the intact ones that the energies use are only metastable.", "The program questioned the state or energy of the flat cluster of 3 in r²SCAN+rVV10 (unconfirmed_state) and the flat cluster in r²SCAN+rVV10 (unconfirmed_state).", "The clean slab is magnetic in r²SCAN+rVV10, which may be an artefact, and the energies there include whatever of that magnetism the metal quenches."]}, "run_times": ["relaxations with a learned potential, and not DFT, 5 runs (100 atoms): 1 to 21 s each on one shared H100.", "search for a cluster's structures on the learned potential PET-MAD-S v1.6.0 (100 atoms): 669 s on 8 vCPUs (AMD EPYC).", "search for a cluster's structures on the learned potential PET-OMat-S v1.0.0 (100 atoms): 556 s on 8 vCPUs (AMD EPYC).", "PBEsol points of a first look at a cluster, in the DFT code, 9 runs (100 atoms): 212 to 273 s each on 16 vCPUs (AMD EPYC).", "PBEsol points of a first look at a cluster (first steps chosen on PET-OMat-S v1.0.0, corrected to them), in the DFT code, 5 runs (100 atoms): 225 to 298 s each on 16 vCPUs (AMD EPYC).", "PBEsol points of a first look at a cluster (first steps chosen on PET-MAD-S v1.6.0, corrected to them), in the DFT code, 8 runs (100 atoms): 185 to 485 s each on 16 vCPUs (AMD EPYC).", "PBEsol points that relax a cluster (first steps chosen on PET-MAD-S v1.6.0, corrected to them), in the DFT code, 2 runs (100 atoms): 268 to 376 s each on 8 vCPUs (AMD EPYC).", "PBEsol points that relax a cluster, in the DFT code (100 atoms): 196 s on 8 vCPUs (AMD EPYC).", "PBEsol points that relax a cluster, with the search for lower states (first steps chosen on PET-MAD-S v1.6.0, corrected to them), in the DFT code, 2 runs (100 atoms): 593 to 822 s each on 32 vCPUs (AMD EPYC).", "PBEsol points that relax a cluster, with the search for lower states, in the DFT code (100 atoms): 584 s on 32 vCPUs (AMD EPYC).", "r²SCAN+rVV10 points that relax a cluster, with the search for lower states (first steps chosen on PET-MAD-S v1.6.0, corrected to them), in the DFT code (100 atoms): 6,571 s on 32 vCPUs (AMD EPYC).", "r²SCAN+rVV10 points that relax a cluster, with the search for lower states, in the DFT code, 4 runs (100 atoms): 5,114 to 7,602 s each on 32 vCPUs (AMD EPYC).", "RPBE points that relax a cluster, with the search for lower states (first steps chosen on PET-MAD-S v1.6.0, corrected to them), in the DFT code (100 atoms): 1,308 s on 32 vCPUs (AMD EPYC).", "PBEsol single points of a cluster lifted off its slab, with the search for lower states, in the DFT code, 2 runs (4 atoms): 40 to 78 s each on 8 vCPUs (AMD EPYC).", "RPBE points that relax a cluster, with the search for lower states, in the DFT code (100 atoms): 1,865 s on 32 vCPUs (AMD EPYC)."]}